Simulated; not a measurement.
{"property": "nucleation of a metal on a surface: a small cluster, flat against heaped", "metal": "W", "atoms": 2, "substrate": "fluorinated α-Al₂O₃(0001), with 15.3 bridging F per nm²", "series": ["W clusters on fluorinated α-Al₂O₃(0001), with 15.3 bridging F per nm², by the number of atoms", "Clusters of 2 atoms on fluorinated α-Al₂O₃(0001), with 15.3 bridging F per nm², by the metal", "Clusters of 2 W atoms, by the substrate"], "slab": "The slab was cut from the bulk crystal, with 4 Al–O₃–Al layers, of which the lowest is held. Each outer Al and its three O were replaced by three F. Its back has the same ending, which is held too. Its cell has 126 atoms.", "method": "Plane-wave PAW DFT, with a dipole correction, a 2×2 k-mesh and 0.03 eV of Gaussian smearing, from which the energies are extrapolated to none. r²SCAN+rVV10 (cutoff 570 eV) chose the structures. PBEsol (510 eV) and rev-vdW-DF2 (510 eV) relaxed those again wherever they give a value, with no wider search. All are on r²SCAN+rVV10's lattice. HSE06+D3(BJ) (510 eV) gives single points on r²SCAN+rVV10's structures. In the DFT code each final energy had a search for lower electronic states with collinear spins, which doesn't try every magnetic order. There is no spin–orbit, zero-point or thermal term, and no vibrations were calculated. The free atom is in each method's lowest state, which needn't be the real atom's.", "search": "The learned potentials PET-MAD-S v1.6.0 and PET-OMat-S v1.0.0 (with D3) and a third one relaxed 350 random, grown and altered starts, and any that split or came within 4.3 Å of its periodic image was dropped. r²SCAN+rVV10 at 450 eV on a 1×1 k-mesh shifted off Γ began to relax 16 of their low structures, and went on with 8, of which 4 had the full settings. A potential also chose some of the relaxations' steps, but every structure here ends on DFT's own forces (at most 0.06 eV/Å, or 0.08 in the other relaxed methods).", "definitions": "A cluster is heaped if an atom sits on top of others, or stands over 1.2 Å above one and clearly further from the slab, so an upright one counts. Any other is called flat, and can be tilted, puckered or even three-dimensional. Either may be a saddle. One under which a bond of the slab has parted counts apart, as reacted. Reactions, alloying and defects weren't searched for. But for their difference, the energies are of the lower of flat and heaped, and a positive binding is a gain.", "known_errors": "This method missed our own marks against measurements. In r²SCAN+rVV10, dimers' binding on metals had a median error of 47% (0.09 eV; always guessing the measured median gives 34%), too strong in 6 of 14, with the right sign in 10 of 11 changes over 0.1 eV. Lone atoms' binding, nearly all on metals, had a median error of 26% (0.53 eV; always guessing the measured median gives 15%), too strong in 21 of 26, with the right sign in 48 of 62 changes over 0.1 eV. Whether the flat cluster of six is the lower gave the observed wetting in 50 of 59 pairs, and wrongly said 'wets' in 9 and 'does not wet' in 0, while guessing that metals alone are wetted gets 50. No nitride, silica or passivated face was among these. A search of twice the effort from another seed, on 25 random pairs of this sort, ended over 0.1 eV lower for 8 of 129 structures and as much higher for 1 (by at most 1.2 eV, or 11% of that one's binding against free atoms). It found 6 forms that the first hadn't, and missed 3. With a denser mesh (and a metal one layer thicker) or a wider sheet, the binding per atom of 12 clusters of four against free atoms moved by at most 0.09 eV (2%). Heaped less flat moved by at most 0.11 eV (10% of its mean size), but for one case whose new search missed the lowest heap, by 2.0 eV.", "note": "Its flat form's atoms differ in height by 1.0 Å, so that form isn't a level layer.", "energies_eV": {"heaped less flat, for the whole cluster (positive if flat is lower)": {"r²SCAN+rVV10": 0.0, "PBEsol": 0.0, "rev-vdW-DF2": 0.01, "HSE06+D3(BJ)": 0.02}, "binding per atom, against lone adatoms": {"r²SCAN+rVV10": 1.88, "PBEsol": 2.69, "rev-vdW-DF2": 2.59, "HSE06+D3(BJ)": 1.68}, "binding of the last atom, against a lone adatom": {"r²SCAN+rVV10": 3.76, "PBEsol": 5.39, "rev-vdW-DF2": 5.18, "HSE06+D3(BJ)": 3.35}, "energy per atom over the bulk metal": {"r²SCAN+rVV10": 6.31, "PBEsol": 6.44, "rev-vdW-DF2": 5.99}, "binding per atom, against free atoms": {"r²SCAN+rVV10": 2.05, "PBEsol": 2.71, "rev-vdW-DF2": 2.74, "HSE06+D3(BJ)": 2.01}}, "agreement_on_the_sign": {"heaped less flat, for the whole cluster (positive if flat is lower)": "too close to tell, as a value is within 0.05 eV of zero", "binding per atom, against lone adatoms": "all 4 methods agree"}, "structures_in_r²SCAN+rVV10": {"surface_cell_ang": [[12.58, 0.0], [-6.29, 10.89]], "flat": {"shape": "a line", "raised_atoms": 0, "distances_between_neighbours_ang": [2.1], "each_atom's_nearest_in_the_slab_ang": ["F 2.82", "F 3.96"], "heights_over_the_clean_slab's_highest_atom_but_H_ang": [2.73, 3.73], "largest_move_of_a_slab_atom_but_H_ang": 0.03, "bader_charge_e": 0.07, "atoms'_Hirshfeld_moments_muB": [-2.6, 2.6], "moment_of_the_cell_muB": 0.0, "highest_filled_and_lowest_empty_level_on_the_mesh_from_the_vacuum_eV": [-4.04, -2.54], "binding_within_the_cluster_lifted_off_and_frozen_eV": 3.79, "binding_of_that_frozen_cluster_to_the_slab_eV": 0.3, "distance_to_its_periodic_image_ang": 10.9, "atoms_from_its_middle_ang": ["W 0.86 -0.34 -0.50", "W -0.86 0.34 0.50"], "nearest_slab_atoms_ang": ["F 0.81 0.28 -3.25"]}, "heaped": {"shape": "a line", "raised_atoms": 1, "distances_between_neighbours_ang": [2.11], "each_atom's_nearest_in_the_slab_ang": ["F 2.88, F 3.30", "F 4.22"], "heights_over_the_clean_slab's_highest_atom_but_H_ang": [2.62, 4.02], "largest_move_of_a_slab_atom_but_H_ang": 0.03, "bader_charge_e": 0.07, "atoms'_Hirshfeld_moments_muB": [-2.5, 2.6], "moment_of_the_cell_muB": 0.0, "highest_filled_and_lowest_empty_level_on_the_mesh_from_the_vacuum_eV": [-3.99, -2.44], "binding_within_the_cluster_lifted_off_and_frozen_eV": 3.79, "binding_of_that_frozen_cluster_to_the_slab_eV": 0.3, "distance_to_its_periodic_image_ang": 11.2, "atoms_from_its_middle_ang": ["W 0.18 0.77 -0.70", "W -0.18 -0.77 0.70"], "nearest_slab_atoms_ang": ["F -0.85 0.25 -3.34", "F 2.17 0.72 -3.32"]}}, "states_in_HSE06+D3(BJ)": {"flat": {"moment_of_the_cell_muB": 0.0, "highest_filled_and_lowest_empty_level_on_the_mesh_from_the_vacuum_eV": [-4.54, -2.47]}, "heaped": {"moment_of_the_cell_muB": 0.0, "highest_filled_and_lowest_empty_level_on_the_mesh_from_the_vacuum_eV": [-4.5, -2.38]}, "clean slab": {"band_edges_from_the_vacuum_on_a_3x3_mesh_through_Gamma_eV": [-10.19, -1.5]}, "D3's_part_of_heaped_less_flat_which_can_jump_with_coordination_eV": 0.01}, "lone_adatom": {"binding_against_the_free_atom_eV": {"r²SCAN+rVV10": 0.17, "PBEsol": 0.01, "rev-vdW-DF2": 0.15, "HSE06+D3(BJ)": 0.33}, "in_r²SCAN+rVV10": {"each_atom's_nearest_in_the_slab_ang": ["F 3.48"], "heights_over_the_clean_slab's_highest_atom_but_H_ang": [2.99], "largest_move_of_a_slab_atom_but_H_ang": 0.0, "bader_charge_e": 0.05, "atoms'_Hirshfeld_moments_muB": [5.9], "moment_of_the_cell_muB": 6.0, "highest_filled_and_lowest_empty_level_on_the_mesh_from_the_vacuum_eV": [-4.28, -1.93]}}, "free_atom's_unpaired_electrons": {"r²SCAN+rVV10": 6.0, "PBEsol": 6.0, "rev-vdW-DF2": 6.0, "HSE06+D3(BJ)": 6.0}, "bulk_metal_cohesive_energy_eV": {"r²SCAN+rVV10": 8.35, "PBEsol": 9.14, "rev-vdW-DF2": 8.73}, "clean_slab_in_r²SCAN+rVV10": {"band_edges_from_the_vacuum_on_a_3x3_mesh_through_Gamma_eV": [-9.32, -1.61]}, "run_times": ["relaxations with a learned potential, and not DFT, 6 runs (127 to 128 atoms): 1 to 14 s each on one shared H100.", "search for a cluster's structures on the learned potential PET-MAD-S v1.6.0, 2 runs (127 to 128 atoms): 177 to 484 s each on 8 vCPUs (Intel Xeon).", "search for a cluster's structures on the learned potential PET-OMat-S v1.0.0, 2 runs (127 to 128 atoms): 259 to 895 s each on 8 vCPUs (AMD EPYC, Intel Xeon).", "r²SCAN+rVV10 points of a first look at a cluster, in the DFT code, 9 runs (127 to 128 atoms): 268 to 680 s each on 8 vCPUs (AMD EPYC 9755, Intel Xeon).", "r²SCAN+rVV10 points of a first look at a cluster (first steps chosen on PET-MAD-S v1.6.0, corrected to them), in the DFT code, 8 runs (127 to 128 atoms): 259 to 1,345 s each on 8 vCPUs (AMD EPYC 9755, Intel Xeon).", "r²SCAN+rVV10 points of a first look at a cluster (first steps chosen on PET-OMat-S v1.0.0, corrected to them), in the DFT code, 7 runs (127 to 128 atoms): 230 to 461 s each on 8 vCPUs (AMD EPYC 9755, Intel Xeon).", "r²SCAN+rVV10 points that relax a cluster (first steps chosen on PET-MAD-S v1.6.0, corrected to them), in the DFT code, 4 runs (127 to 128 atoms): 189 to 655 s each on 8 vCPUs (AMD EPYC, Intel Xeon).", "r²SCAN+rVV10 points that relax a cluster, in the DFT code, 6 runs (127 to 128 atoms): 253 to 490 s each on 8 vCPUs (AMD EPYC, AMD EPYC 9755, Intel Xeon).", "r²SCAN+rVV10 points that relax a cluster, with the search for lower states, in the DFT code, 5 runs (127 to 128 atoms): 637 to 1,110 s each on 16 vCPUs (AMD EPYC, Intel Xeon, Intel Xeon 6975P-C).", "PBEsol points that relax a cluster, with the search for lower states, in the DFT code, 3 runs (127 to 128 atoms): 348 to 583 s each on 16 vCPUs (AMD EPYC, Intel Xeon).", "rev-vdW-DF2 points that relax a cluster, with the search for lower states, in the DFT code, 3 runs (127 to 128 atoms): 311 to 847 s each on 16 vCPUs (AMD EPYC 9755, Intel Xeon, Intel Xeon 6975P-C).", "HSE06+D3(BJ) single point of a cluster on its slab, with the search for lower states, in the DFT code, 2 runs (128 atoms): 86 to 88 s each on one H100.", "r²SCAN+rVV10 single points of a cluster lifted off its slab, with the search for lower states, in the DFT code, 2 runs (2 atoms): 205 to 236 s each on 8 vCPUs (AMD EPYC 9755).", "r²SCAN+rVV10 relaxation of a clean slab (126 atoms): 251 s on 16 vCPUs (Intel Xeon).", "test of whether clusters break a slab's bonds, on the learned potential PET-MAD-S v1.6.0 (130 atoms): 577 s on 4 vCPUs (AMD EPYC).", "test of whether clusters break a slab's bonds, on the learned potential PET-OMat-S v1.0.0 (130 atoms): 386 s on 4 vCPUs (AMD EPYC).", "drawing of a cluster's random starts, 14 runs (127 to 132 atoms): 2 to 4 s each on 4 vCPUs (AMD EPYC, Intel Xeon).", "r²SCAN+rVV10 points that relax a cluster (first steps chosen on PET-OMat-S v1.0.0, corrected to them), in the DFT code, 2 runs (127 atoms): 91 to 287 s each on 8 vCPUs (AMD EPYC 9755).", "r²SCAN+rVV10 points that relax a cluster, with the search for lower states (first steps chosen on PET-MAD-S v1.6.0, corrected to them), in the DFT code (127 atoms): 722 s on 16 vCPUs (Intel Xeon 6975P-C).", "PBEsol relaxation of a clean slab, 2 runs (126 atoms): 38 to 140 s each on 16 vCPUs (Intel Xeon).", "rev-vdW-DF2 relaxation of a clean slab, 2 runs (126 atoms): 41 to 255 s each on 16 vCPUs (Intel Xeon).", "HSE06+D3(BJ) single point of a cluster on its slab, with the search for lower states, in the DFT code (127 atoms): 1,282 s on 32 vCPUs (Intel Xeon).", "r²SCAN+rVV10 single point of a clean slab, with the search for lower states, in the DFT code (126 atoms): 245 s on 16 vCPUs (AMD EPYC 9755).", "r²SCAN+rVV10 states of a free atom in the DFT code (1 atoms): 43 s on 8 vCPUs (AMD EPYC).", "r²SCAN+rVV10 relaxation of a bulk metal in the DFT code (1 atoms): 11 s on 8 vCPUs (AMD EPYC).", "r²SCAN+rVV10 single point of a clean slab, for its band edges, in the DFT code (126 atoms): 13 s on 32 vCPUs (AMD EPYC).", "PBEsol single point of a clean slab, with the search for lower states, in the DFT code (126 atoms): 96 s on 16 vCPUs (Intel Xeon).", "PBEsol states of a free atom in the DFT code (1 atoms): 14 s on 8 vCPUs (AMD EPYC).", "PBEsol relaxation of a bulk metal in the DFT code (1 atoms): 8 s on 8 vCPUs (AMD EPYC).", "rev-vdW-DF2 single point of a clean slab, with the search for lower states, in the DFT code (126 atoms): 114 s on 16 vCPUs (AMD EPYC).", "rev-vdW-DF2 states of a free atom in the DFT code (1 atoms): 27 s on 8 vCPUs (AMD EPYC).", "rev-vdW-DF2 relaxation of a bulk metal in the DFT code (1 atoms): 9 s on 8 vCPUs (AMD EPYC).", "HSE06+D3(BJ) single point of a clean slab, with the search for lower states, in the DFT code (126 atoms): 1,482 s on 32 vCPUs (Intel Xeon).", "HSE06+D3(BJ) states of a free atom in the DFT code (1 atoms): 36 s on 8 vCPUs (AMD EPYC).", "HSE06+D3(BJ) single point of a clean slab, for its band edges, in the DFT code (126 atoms): 319 s on 32 vCPUs (AMD EPYC 9755)."]}